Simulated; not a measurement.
{"reaction": "WHCl5 + SiH4 → WH2Cl4 + SiH3Cl", "what": "Exchange of ligands in the gas: Cl on W changes places with H on the Si of SiH4.", "about": "One reaction of two uncharged molecules in the gas. The first is a precursor for atomic layer or chemical vapour deposition, a fragment of one or the product of its earlier exchanges, and the other a co-reactant, etchant, by-product or radical that it may meet. Such reactions run where doses overlap, and are only analogues of those on a surface. The reaction was listed by rule, so the same pair may react faster in another way, and its molecules may never have been made. Each is taken as a monomer, though some, such as BH3 and many of Al's, dimerise. Formulas show which atoms are joined, and no multiple bonds.", "method": {"program": "PySCF 2.15.1, in Gaussian basis sets with density fitting. Elements beyond Kr have scalar-relativistic core potentials, and lighter ones no relativity.", "search": "The learned potential OrbMol-v2 searched each molecule's shapes, conformers and spins. It sought the path from random guesses with the bonds half made, and by drawing the free molecules together, and followed each saddle down on both sides. Isomers of one complex are taken to interconvert freely.", "structures": "The lowest few forms of each molecule and the lowest path's saddles were relaxed in ωB97X-D3(BJ), in def2-TZVP with def2-SVP on C and H. So were that path's intermediates, and the reactants' complex and the deepest one where the potential binds them by over 34 kJ/mol, in one whole spin. That functional also gave the harmonic vibrations (by finite differences), the dipoles, the Mayer bond orders and the Hirshfeld charges, whose free atoms are spherical, spin-restricted Hartree–Fock ones.", "energies": "Single points on those structures in def2-TZVPD, with no counterpoise correction. ωB97M-V is the main method, and each molecule has the spin that is lowest in it. Open shells are unrestricted, and so is a singlet saddle, pair's complex or molecule with a partly filled d shell, where ωB97X-D3(BJ) finds that lower. Those states were tested for stability only in that functional, from which the others start. The d⁰ molecules of Cr, Ru and Os were tested too, unless a doubt says otherwise, but are taken as open shells only where all four functionals prefer that by 8 kJ/mol or more, since exact exchange favours it. Other singlet molecules are restricted and untested. r²SCAN has no exact exchange, and usually puts barriers too low. Spin–orbit coupling is left out, but for the levels of free O, OH and halogen atoms, which are from separate first-order PBE0 runs in our DFT code.", "CCSD(T)": "On restricted Hartree–Fock orbitals with a frozen core, in def2-TZVPP, plus MP2's change on going to def2-QZVPP. It isn't extrapolated to a complete basis. Transition metals' outer s and p shells, and the d shells of Ga to Br and In to I, are correlated in these valence bases with no counterpoise correction, which overbinds their saddles and complexes (by up to 26 kJ/mol, or 39%, in a few tests in MP2).", "thermal_terms": "Ideal gases at 1 bar, of rigid rotors with unscaled harmonic vibrations, each in one conformer. The entropy of modes under about 100 cm⁻¹ is damped by Grimme's formula. All the methods share these terms."}, "known_errors": ["Against measurements on small molecules, ωB97M-V missed three of our five marks. Its reaction enthalpies are off by 7 kJ/mol on average (8%) in 27 cases with no transition metal, which passed, and by 20 (24%) in 14 with one, which missed. Its 16 rates of abstraction are off threefold on average, which passed. Its 12 other rates are off twentyfold, and their changes between like cases by 106%, which missed. The worst are its only two of transition metals: Ti(NMe2)4 with NH3 is ten million times too slow, for no known reason, and Fe(CO)4 with H2, which changes spin, 20,000 times too fast. Its 20 activation energies are off by 7 kJ/mol (42%), which missed. In that order CCSD(T), which lacks that Ti case, is off by 6%, 16%, elevenfold, eightfold and 21%. Four more cases have no calculated rate. Nearly all the rates are of silanes and germanes, and none is of Mo, W, Ru, Rh or Ir, nor of an exchange between centres, a silylation, an addition to an oxo or a transfer of O.", "In 47 random cases with a rate, most of them small, a separate search from other random starts gave one over ten times higher in 1 (2%), by 300,000 times, and over ten times lower in 2.", "DFT refines only the potential's lowest saddle for a stage, unless that fails. "], "molecules": {"WHCl5": {"spin": "singlet", "reacting_bonds": ["W–Cl 2.28 Å, order 1.12"], "charges_e": ["W +0.53"], "dipole_D": 0.9, "symmetry_number": 1}, "SiH4": {"spin": "singlet", "reacting_bonds": ["Si–H 1.48 Å, order 0.96"], "charges_e": ["Si +0.29"], "dipole_D": 0.0, "symmetry_number": 12}, "WH2Cl4": {"spin": "singlet", "reacting_bonds": ["W–H 1.66 Å, order 0.90"], "charges_e": ["W +0.48"], "dipole_D": 0.08, "symmetry_number": 2}, "SiH3Cl": {"spin": "singlet", "reacting_bonds": ["Si–Cl 2.05 Å, order 1.13"], "charges_e": ["Si +0.34"], "dipole_D": 1.34, "symmetry_number": 3}}, "reaction_enthalpy_at_298_K_kJ_mol": {"ωB97M-V": -60.7, "PW6B95-D3(BJ)": -48.0, "PBE0-D3(BJ)": -50.4, "r²SCAN-D4": -43.4, "CCSD(T)": -59.3, "range": "17.3 kJ/mol, 33% of their mean size", "signs": "agree"}, "of_which_zero_point_kJ_mol": 3.4, "reaction_entropy_at_298_K_J_mol_K": 14.7, "ωB97M-V_reaction_free_energy_at_1_bar_kJ_mol": {"100 °C": -66.2, "200 °C": -67.7, "300 °C": -69.2, "400 °C": -70.7}, "paths": [{"whole_spin": "singlet", "tries": 216, "path": "The lowest found, which DFT didn't confirm whole, so it has no rate. A lower one may exist.", "stages": [{"no_saddle_in_DFT": "The potential has one between the reactants' complex and the products' complex. DFT converged one from it, but its descents didn't reach those minima.", "electronic_energy_of_the_potentials_saddle_over_the_free_reactants_kJ_mol": {"ωB97M-V": 9.1, "PW6B95-D3(BJ)": 9.7, "PBE0-D3(BJ)": 5.3, "r²SCAN-D4": 12.1, "range": "6.8 kJ/mol, 75% of their mean size", "signs": "agree"}}]}], "doubts": ["Some of these results are doubtful; see the notes after them."], "notes_on_the_results": {"doubts": ["In DFT a singlet complex of the two, or a descent from their saddle, relaxed to a form with a new H–H bond, which isn't listed. So the pair may lose H2 instead of giving these products."]}, "run_times": ["search over shapes, conformers and spins, with the learned potential OrbMol-v2, 4 runs (5 to 7 atoms): 12 to 24 s each on 4 vCPUs (AMD EPYC, Intel Xeon).", "ωB97X-D3(BJ) relaxations and vibrations, and single points in four functionals, in PySCF, 3 runs (7 atoms): 395 to 561 s each on 8 vCPUs (AMD EPYC).", "ωB97X-D3(BJ) relaxations and vibrations, and single points in four functionals, in PySCF, 2 runs (5 atoms): 24 to 37 s each on 4 vCPUs (AMD EPYC).", "search for a reaction's path, with the learned potential OrbMol-v2, 2 runs (12 atoms): 197 to 628 s each on 16 vCPUs (AMD EPYC, Intel Xeon).", "ωB97X-D3(BJ) saddle search and vibrations, and single points in four functionals, in PySCF (12 atoms): 9,407 s on 8 vCPUs (AMD EPYC).", "CCSD(T) in a triple-zeta basis, and MP2 in that and a quadruple-zeta one, in PySCF (7 atoms): 1,155 s on 16 vCPUs (AMD EPYC).", "CCSD(T) in a triple-zeta basis, and MP2 in that and a quadruple-zeta one, in PySCF, 2 runs (5 atoms): 24 to 38 s each on 4 vCPUs (AMD EPYC).", "search for forms with the ligands in other places, with the learned potential OrbMol-v2 (7 atoms): 40 s on 4 vCPUs (Intel Xeon).", "CCSD(T) in a triple-zeta basis, and MP2 in that and a quadruple-zeta one, in PySCF (7 atoms): 568 s on 8 vCPUs (AMD EPYC)."]}